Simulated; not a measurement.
{"material": "amorphous Si₆₃Sc₂₇Ti₁₀ oxynitride with 19% N", "family": "silicate, aluminate and oxynitride glasses", "design": {"Al": 0, "Mg": 0, "Sr": 0, "La": 0, "Y": 0, "Sc": 27, "Ta": 0, "Ti": 10, "nitrogen": 19}, "nominal_atomic_percent": {"Si": 23.31, "Sc": 9.99, "Ti": 3.7, "O": 51.03, "N": 11.97}, "method": "One small cell of this glass, which a learned potential quenched from the melt. r²SCAN in the DFT code relaxed the atoms without spin, in a cell whose volume the potential had set, and HSE06 was run on the result. A gap lies between a cell's highest filled and lowest empty levels at Γ, so tail and defect states count. The formation energy is from the elements' crystals and O₂ and N₂ molecules, with no correction. The quench is many orders of magnitude faster than any real melt's, and the glass has no hydrogen or pores, so a deposited film may be denser or lighter. This composition may crystallise, unmix or lose nitrogen when it is really melted.", "check_against_measurements": "None of these values has been checked against measurements.", "atoms_in_the_cell": {"N": 9, "O": 42, "Sc": 9, "Si": 18, "Ti": 3}, "shows_crystalline_order": false, "formation_energy_ev_per_atom": -2.775, "r2scan_gap_ev": 2.795, "hse06_gap_ev": 3.913, "relaxation": {"converged": true, "steps": 6, "energy_change_ev": -0.142, "largest_force_left_ev_per_angstrom": 0.052}, "structure_from_the_learned_potential": {"cubic_cell_side_angstrom": 10.182, "positions_angstrom": {"N": [[1.758, 0.464, 4.417], [0.225, 9.647, 2.182], [2.3, 4.46, 1.453], [8.869, 7.295, 2.56], [6.198, 7.492, 3.315], [1.389, 7.041, 2.606], [3.81, 8.898, 4.09], [0.116, 2.303, 1.211], [2.559, 6.575, 5.31]], "O": [[4.242, 1.133, 2.999], [4.681, 8.9, 1.504], [4.723, 4.775, 0.19], [5.093, 7.471, 5.849], [1.972, 0.443, 0.395], [6.411, 5.886, 8.111], [6.919, 6.849, 0.788], [9.816, 10.053, 6.271], [6.58, 5.549, 5.463], [3.078, 8.999, 6.712], [1.147, 2.274, 6.158], [9.448, 5.405, 8.221], [7.186, 0.42, 6.86], [3.828, 1.285, 5.595], [4.758, 3.615, 2.387], [1.128, 9.023, 8.42], [6.606, 3.475, 6.897], [0.472, 8.226, 4.803], [1.932, 4.479, 7.075], [10.052, 7.758, 0.251], [9.631, 0.182, 9.929], [7.357, 9.332, 1.429], [7.686, 7.955, 5.544], [7.719, 4.875, 3.188], [2.576, 1.573, 8.177], [9.334, 3.55, 5.58], [10.097, 5.741, 4.38], [7.581, 4.31, 0.259], [9.38, 1.461, 4.168], [3.964, 6.501, 2.444], [3.332, 6.674, 7.887], [3.784, 2.294, 0.292], [8.648, 8.399, 8.374], [9.922, 4.833, 1.891], [6.719, 1.455, 9.434], [1.081, 3.295, 3.618], [4.203, 10.065, 9.379], [8.914, 2.511, 8.449], [6.53, 1.813, 1.764], [2.569, 7.074, 0.246], [4.332, 4.658, 6.58], [6.136, 2.485, 4.323]], "Sc": [[6.2, 5.1, 1.471], [3.02, 8.253, 8.951], [10.162, 3.855, 7.45], [7.486, 3.718, 4.846], [8.241, 2.472, 0.408], [5.817, 0.136, 0.678], [3.121, 2.771, 6.633], [1.604, 0.177, 6.723], [7.994, 6.038, 9.292]], "Si": [[3.437, 0.417, 4.247], [0.842, 3.628, 2.007], [0.468, 0.668, 0.992], [7.346, 7.854, 2.028], [1.146, 6.852, 4.322], [0.237, 2.541, 4.793], [4.584, 8.008, 2.811], [2.543, 6.245, 1.605], [6.416, 7.164, 4.979], [9.139, 5.678, 3.032], [3.123, 1.068, 9.631], [9.932, 8.893, 9.265], [5.465, 2.207, 2.915], [2.943, 5.673, 6.743], [3.577, 8.014, 5.536], [5.935, 4.988, 6.919], [0.116, 7.981, 1.874], [3.792, 3.766, 0.994]], "Ti": [[7.308, 1.944, 7.834], [0.158, 9.969, 4.109], [8.322, 9.2, 6.711]]}}, "structure_relaxed_by_dft": {"cubic_cell_side_angstrom": 10.182, "positions_angstrom": {"N": [[1.771, 0.479, 4.377], [0.239, 9.657, 2.182], [2.305, 4.467, 1.471], [8.873, 7.299, 2.566], [6.196, 7.522, 3.322], [1.37, 7.021, 2.607], [3.816, 8.898, 4.087], [0.123, 2.314, 1.216], [2.555, 6.602, 5.331]], "O": [[4.284, 1.11, 2.984], [4.698, 8.894, 1.499], [4.7, 4.813, 0.204], [5.096, 7.49, 5.865], [1.989, 0.443, 0.407], [6.372, 5.9, 8.096], [6.927, 6.823, 0.795], [9.809, 10.032, 6.293], [6.537, 5.546, 5.456], [3.081, 9.018, 6.71], [1.155, 2.227, 6.152], [9.4, 5.404, 8.201], [7.201, 0.402, 6.879], [3.826, 1.314, 5.572], [4.784, 3.588, 2.36], [1.139, 9.011, 8.433], [6.576, 3.485, 6.896], [0.488, 8.25, 4.787], [1.889, 4.485, 7.055], [10.063, 7.767, 0.258], [9.651, 0.197, 9.934], [7.38, 9.31, 1.397], [7.713, 7.934, 5.551], [7.745, 4.887, 3.212], [2.548, 1.57, 8.187], [9.332, 3.52, 5.596], [10.106, 5.745, 4.402], [7.58, 4.295, 0.243], [9.379, 1.439, 4.183], [3.959, 6.513, 2.457], [3.341, 6.652, 7.903], [3.758, 2.323, 0.264], [8.65, 8.417, 8.395], [9.919, 4.821, 1.906], [6.709, 1.477, 9.406], [1.078, 3.289, 3.637], [4.198, 10.073, 9.385], [8.882, 2.516, 8.447], [6.547, 1.771, 1.729], [2.581, 7.088, 0.266], [4.297, 4.652, 6.594], [6.211, 2.477, 4.274]], "Sc": [[6.194, 5.092, 1.46], [3.022, 8.232, 8.964], [10.135, 3.871, 7.454], [7.49, 3.752, 4.851], [8.25, 2.472, 0.374], [5.832, 0.096, 0.673], [3.089, 2.76, 6.635], [1.586, 0.152, 6.75], [7.957, 6.038, 9.267]], "Si": [[3.453, 0.419, 4.231], [0.847, 3.633, 2.025], [0.484, 0.68, 0.997], [7.347, 7.84, 2.023], [1.142, 6.864, 4.332], [0.233, 2.509, 4.798], [4.585, 8.014, 2.806], [2.539, 6.251, 1.619], [6.418, 7.174, 4.981], [9.167, 5.69, 3.047], [3.123, 1.069, 9.632], [9.941, 8.902, 9.281], [5.499, 2.192, 2.892], [2.918, 5.682, 6.749], [3.582, 8.033, 5.542], [5.895, 4.986, 6.914], [0.116, 7.991, 1.882], [3.791, 3.776, 0.995]], "Ti": [[7.291, 1.944, 7.824], [0.182, 9.973, 4.084], [8.329, 9.189, 6.72]]}}, "run_times": ["a learned potential's quench at 7 K/ps in LAMMPS, 4 melts to a run, 4 runs (400 atoms): 3,738 to 4,375 s each on 4 vCPUs (AMD EPYC).", "a learned potential's quench of 6 small cells in LAMMPS (81 atoms): 361 s on 4 vCPUs (AMD EPYC).", "r²SCAN relaxation, 6 runs (79 to 81 atoms): 25 to 68 s each on 16 vCPUs (AMD EPYC, Intel Xeon).", "r²SCAN single point, 6 runs (79 to 81 atoms): 6 to 19 s each on 16 vCPUs (AMD EPYC, Intel Xeon).", "HSE06 single point, 6 runs (79 to 81 atoms): 13 to 21 s each on 16 vCPUs (AMD EPYC)."]}